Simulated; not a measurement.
{"series": "Clusters of 3 atoms on Ir(111)", "what_changes": "the metal", "about": "These values are gathered from the members' own records, and the series may have further members that aren't given here. A pair of members is compared in the methods that have both. The methods disagree on it if two put it in opposite orders, each by more than any stated margin, and it's otherwise too close to tell if one is within that margin. Signs are counted likewise. A percentage is null where the mean size is within the margin. Agreement between methods doesn't show that they're right.", "quantities": [{"quantity": "heaped less flat, for the whole cluster (positive if flat is lower), in eV", "methods_and_checks": ["Slab DFT in our DFT code, on the lowest flat and heaped clusters that a search with learned potentials and DFT found. Each semilocal method relaxed those, and any hybrid's or VASP's values are single points. A positive binding is a gain. One that breaks or much stretches a bond of the slab counts as reacted, and is used only where no other was found, or where most clusters react. A cluster is heaped if an atom sits on top of others, or stands over 1.2 Å above one and clearly further from the slab, so an upright one counts. Any other is called flat, and can be tilted, puckered or even three-dimensional. Either may be a saddle. This method missed our own marks against measurements. In r²SCAN+rVV10, dimers' binding on metals had a median error of 47% (0.09 eV; always guessing the measured median gives 34%), too strong in 6 of 14, with the right sign in 10 of 11 changes over 0.1 eV. Lone atoms' binding, nearly all on metals, had a median error of 26% (0.53 eV; always guessing the measured median gives 15%), too strong in 21 of 26, with the right sign in 48 of 62 changes over 0.1 eV. Whether the flat cluster of six is the lower gave the observed wetting in 50 of 59 pairs, and wrongly said 'wets' in 9 and 'does not wet' in 0, while guessing that metals alone are wetted gets 50. No nitride, silica or passivated face was among these. The search can miss a form's lowest cluster, and the slab, its mesh or a sheet's cell can be too small. A search of twice the effort from another seed, on 25 random pairs whose surface mostly stays intact, ended over 0.1 eV lower for 8 of 129 structures and as much higher for 1 (by at most 1.2 eV, or 11% of that one's binding against free atoms). It found 6 forms that the first hadn't, and missed 3. With a denser mesh (and a metal one layer thicker) or a wider sheet, the binding per atom of 12 clusters of four against free atoms moved by at most 0.09 eV (2%). Heaped less flat moved by at most 0.11 eV (10% of its mean size), but for one case whose new search missed the lowest heap, by 2.0 eV."], "members": [{"member": "Ag", "r²SCAN+rVV10": 1.28, "RPBE": 0.71, "PBEsol": 1.2}, {"member": "Au", "r²SCAN+rVV10": 0.72, "RPBE": 0.3, "PBEsol": 0.65}, {"member": "Cu", "r²SCAN+rVV10": 1.54, "RPBE": 1.06, "PBEsol": 1.48}, {"member": "Ir", "r²SCAN+rVV10": 1.42, "RPBE": 1.14, "PBEsol": 1.48}, {"member": "Pt", "note": "Its own record lists doubts.", "r²SCAN+rVV10": 1.6, "RPBE": 1.21, "PBEsol": 1.61}, {"member": "Re", "r²SCAN+rVV10": 2.3, "RPBE": 1.85, "PBEsol": 2.38}, {"member": "Rh", "r²SCAN+rVV10": 2.16, "RPBE": 1.64, "PBEsol": 1.94}, {"member": "Ru", "r²SCAN+rVV10": 2.16, "RPBE": 1.69, "PBEsol": 2.11}, {"member": "Sb", "r²SCAN+rVV10": 3.42, "RPBE": 2.91, "PBEsol": 3.23}, {"member": "Sn", "note": "Its own record lists doubts.", "r²SCAN+rVV10": 2.55, "RPBE": 2.17, "PBEsol": 2.44}], "agreement": {"margin": 0.05, "all methods": {"on_each_member's_sign": {"agree": 10, "disagree": 0}, "on_each_pair's_order": {"agree": 43, "disagree": 1, "too_close_to_tell": 1}}, "RPBE against r²SCAN+rVV10": {"on_each_member's_sign": {"agree": 10, "disagree": 0}, "on_each_pair's_order": {"agree": 43, "disagree": 1, "too_close_to_tell": 1}, "mean_difference": -0.447, "mean_absolute_difference_as_percent_of_the_mean_size": 23.3, "mean_absolute_difference_in_changes_between_members_as_percent_of_their_mean_size": 11.0}, "PBEsol against r²SCAN+rVV10": {"on_each_member's_sign": {"agree": 10, "disagree": 0}, "on_each_pair's_order": {"agree": 43, "disagree": 0, "too_close_to_tell": 2}, "mean_difference": -0.063, "mean_absolute_difference_as_percent_of_the_mean_size": 4.9, "mean_absolute_difference_in_changes_between_members_as_percent_of_their_mean_size": 12.9}}}, {"quantity": "binding per atom, against lone adatoms, in eV", "methods_and_checks": ["Slab DFT in our DFT code, on the lowest flat and heaped clusters that a search with learned potentials and DFT found. Each semilocal method relaxed those, and any hybrid's or VASP's values are single points. A positive binding is a gain. One that breaks or much stretches a bond of the slab counts as reacted, and is used only where no other was found, or where most clusters react. A cluster is heaped if an atom sits on top of others, or stands over 1.2 Å above one and clearly further from the slab, so an upright one counts. Any other is called flat, and can be tilted, puckered or even three-dimensional. Either may be a saddle. This method missed our own marks against measurements. In r²SCAN+rVV10, dimers' binding on metals had a median error of 47% (0.09 eV; always guessing the measured median gives 34%), too strong in 6 of 14, with the right sign in 10 of 11 changes over 0.1 eV. Lone atoms' binding, nearly all on metals, had a median error of 26% (0.53 eV; always guessing the measured median gives 15%), too strong in 21 of 26, with the right sign in 48 of 62 changes over 0.1 eV. Whether the flat cluster of six is the lower gave the observed wetting in 50 of 59 pairs, and wrongly said 'wets' in 9 and 'does not wet' in 0, while guessing that metals alone are wetted gets 50. No nitride, silica or passivated face was among these. The search can miss a form's lowest cluster, and the slab, its mesh or a sheet's cell can be too small. A search of twice the effort from another seed, on 25 random pairs whose surface mostly stays intact, ended over 0.1 eV lower for 8 of 129 structures and as much higher for 1 (by at most 1.2 eV, or 11% of that one's binding against free atoms). It found 6 forms that the first hadn't, and missed 3. With a denser mesh (and a metal one layer thicker) or a wider sheet, the binding per atom of 12 clusters of four against free atoms moved by at most 0.09 eV (2%). Heaped less flat moved by at most 0.11 eV (10% of its mean size), but for one case whose new search missed the lowest heap, by 2.0 eV."], "members": [{"member": "Ag", "r²SCAN+rVV10": 0.11, "RPBE": 0.03, "PBEsol": 0.12}, {"member": "Al", "r²SCAN+rVV10": 0.17, "RPBE": 0.17, "PBEsol": 0.17}, {"member": "Au", "r²SCAN+rVV10": 0.14, "RPBE": 0.05, "PBEsol": 0.15}, {"member": "Bi", "r²SCAN+rVV10": -0.1, "RPBE": -0.11, "PBEsol": -0.09}, {"member": "Co", "r²SCAN+rVV10": 0.23, "RPBE": 0.31}, {"member": "Cu", "r²SCAN+rVV10": 0.2, "RPBE": 0.14, "PBEsol": 0.2}, {"member": "Fe", "r²SCAN+rVV10": 0.07, "RPBE": 0.06}, {"member": "In", "r²SCAN+rVV10": 0.07, "RPBE": 0.0, "PBEsol": 0.08}, {"member": "Ir", "r²SCAN+rVV10": 0.65, "RPBE": 0.58, "PBEsol": 0.69}, {"member": "Mg", "r²SCAN+rVV10": -0.08, "RPBE": -0.04, "PBEsol": -0.1}, {"member": "Mn", "r²SCAN+rVV10": 0.03, "RPBE": 0.05, "PBEsol": 0.09}, {"member": "Mo", "r²SCAN+rVV10": 0.32, "RPBE": 0.29, "PBEsol": 0.38}, {"member": "Nb", "note": "Its own record lists doubts.", "r²SCAN+rVV10": -0.36, "RPBE": -0.33, "PBEsol": -0.3}, {"member": "Ni", "r²SCAN+rVV10": 0.24, "RPBE": 0.18}, {"member": "Pd", "note": "Its own record lists doubts.", "r²SCAN+rVV10": 0.18, "RPBE": 0.1, "PBEsol": 0.21}, {"member": "Pt", "note": "Its own record lists doubts.", "r²SCAN+rVV10": 0.33, "RPBE": 0.24, "PBEsol": 0.36}, {"member": "Re", "r²SCAN+rVV10": 0.78, "RPBE": 0.67, "PBEsol": 0.8}, {"member": "Rh", "r²SCAN+rVV10": 0.49, "RPBE": 0.32, "PBEsol": 0.42}, {"member": "Ru", "r²SCAN+rVV10": 0.42, "RPBE": 0.47, "PBEsol": 0.64}, {"member": "Sb", "r²SCAN+rVV10": -0.09, "RPBE": -0.09, "PBEsol": -0.08}, {"member": "Sn", "note": "Its own record lists doubts.", "r²SCAN+rVV10": 0.05, "RPBE": 0.02, "PBEsol": 0.06}, {"member": "Ta", "r²SCAN+rVV10": -0.34, "RPBE": -0.36, "PBEsol": -0.35}, {"member": "Ti", "r²SCAN+rVV10": -0.32, "RPBE": -0.29, "PBEsol": -0.31}, {"member": "W", "r²SCAN+rVV10": 0.26, "RPBE": 0.21, "PBEsol": 0.3}, {"member": "Zn", "r²SCAN+rVV10": 0.13, "RPBE": 0.06, "PBEsol": 0.11}], "agreement": {"margin": 0.04, "RPBE against r²SCAN+rVV10": {"on_each_member's_sign": {"agree": 20, "disagree": 0, "too_close_to_tell": 5}, "on_each_pair's_order": {"agree": 252, "disagree": 2, "too_close_to_tell": 46}, "mean_difference": -0.034, "mean_absolute_difference_as_percent_of_the_mean_size": 21.9, "mean_absolute_difference_in_changes_between_members_as_percent_of_their_mean_size": 21.2}, "PBEsol against r²SCAN+rVV10": {"on_each_member's_sign": {"agree": 21, "disagree": 0, "too_close_to_tell": 1}, "on_each_pair's_order": {"agree": 206, "disagree": 1, "too_close_to_tell": 24}, "mean_difference": 0.0232, "mean_absolute_difference_as_percent_of_the_mean_size": 13.3, "mean_absolute_difference_in_changes_between_members_as_percent_of_their_mean_size": 14.5}}}, {"quantity": "energy per atom over the bulk metal, in eV", "methods_and_checks": ["Slab DFT in our DFT code, on the lowest flat and heaped clusters that a search with learned potentials and DFT found. Each semilocal method relaxed those, and any hybrid's or VASP's values are single points. A positive binding is a gain. One that breaks or much stretches a bond of the slab counts as reacted, and is used only where no other was found, or where most clusters react. A cluster is heaped if an atom sits on top of others, or stands over 1.2 Å above one and clearly further from the slab, so an upright one counts. Any other is called flat, and can be tilted, puckered or even three-dimensional. Either may be a saddle. This method missed our own marks against measurements. In r²SCAN+rVV10, dimers' binding on metals had a median error of 47% (0.09 eV; always guessing the measured median gives 34%), too strong in 6 of 14, with the right sign in 10 of 11 changes over 0.1 eV. Lone atoms' binding, nearly all on metals, had a median error of 26% (0.53 eV; always guessing the measured median gives 15%), too strong in 21 of 26, with the right sign in 48 of 62 changes over 0.1 eV. Whether the flat cluster of six is the lower gave the observed wetting in 50 of 59 pairs, and wrongly said 'wets' in 9 and 'does not wet' in 0, while guessing that metals alone are wetted gets 50. No nitride, silica or passivated face was among these. The search can miss a form's lowest cluster, and the slab, its mesh or a sheet's cell can be too small. A search of twice the effort from another seed, on 25 random pairs whose surface mostly stays intact, ended over 0.1 eV lower for 8 of 129 structures and as much higher for 1 (by at most 1.2 eV, or 11% of that one's binding against free atoms). It found 6 forms that the first hadn't, and missed 3. With a denser mesh (and a metal one layer thicker) or a wider sheet, the binding per atom of 12 clusters of four against free atoms moved by at most 0.09 eV (2%). Heaped less flat moved by at most 0.11 eV (10% of its mean size), but for one case whose new search missed the lowest heap, by 2.0 eV."], "members": [{"member": "Ag", "r²SCAN+rVV10": 0.1, "RPBE": -0.06, "PBEsol": 0.11}, {"member": "Al", "r²SCAN+rVV10": -1.19, "RPBE": -0.96, "PBEsol": -1.07}, {"member": "Au", "r²SCAN+rVV10": 0.23, "RPBE": -0.01, "PBEsol": 0.22}, {"member": "Co", "r²SCAN+rVV10": 0.59, "RPBE": 0.61}, {"member": "Cu", "r²SCAN+rVV10": 0.28, "RPBE": 0.15, "PBEsol": 0.29}, {"member": "Fe", "r²SCAN+rVV10": 0.3, "RPBE": 0.42}, {"member": "Ir", "r²SCAN+rVV10": 1.51, "RPBE": 1.23, "PBEsol": 1.55}, {"member": "Mg", "r²SCAN+rVV10": -1.1, "RPBE": -0.82, "PBEsol": -1.0}, {"member": "Mo", "r²SCAN+rVV10": 0.84, "RPBE": 0.77, "PBEsol": 0.9}, {"member": "Nb", "note": "Its own record lists doubts.", "r²SCAN+rVV10": 0.03, "RPBE": 0.14, "PBEsol": 0.22}, {"member": "Ni", "r²SCAN+rVV10": 0.54, "RPBE": 0.44}, {"member": "Pd", "note": "Its own record lists doubts.", "r²SCAN+rVV10": 0.25, "RPBE": 0.05, "PBEsol": 0.27}, {"member": "Pt", "note": "Its own record lists doubts.", "r²SCAN+rVV10": 0.61, "RPBE": 0.36, "PBEsol": 0.66}, {"member": "Re", "r²SCAN+rVV10": 1.63, "RPBE": 1.49, "PBEsol": 1.67}, {"member": "Rh", "r²SCAN+rVV10": 0.81, "RPBE": 0.69, "PBEsol": 0.98}, {"member": "Ru", "r²SCAN+rVV10": 1.3, "RPBE": 1.2, "PBEsol": 1.45}, {"member": "Ta", "r²SCAN+rVV10": 0.31, "RPBE": 0.39, "PBEsol": 0.48}, {"member": "Ti", "r²SCAN+rVV10": -1.24, "RPBE": -0.99, "PBEsol": -1.05}, {"member": "W", "r²SCAN+rVV10": 1.43, "RPBE": 1.31, "PBEsol": 1.43}, {"member": "Zn", "r²SCAN+rVV10": -0.52, "RPBE": -0.5, "PBEsol": -0.47}], "agreement": {"margin": 0.04, "RPBE against r²SCAN+rVV10": {"on_each_member's_sign": {"agree": 17, "disagree": 1, "too_close_to_tell": 2}, "on_each_pair's_order": {"agree": 172, "disagree": 6, "too_close_to_tell": 12}, "mean_difference": -0.04, "mean_absolute_difference_as_percent_of_the_mean_size": 20.4, "mean_absolute_difference_in_changes_between_members_as_percent_of_their_mean_size": 20.4}, "PBEsol against r²SCAN+rVV10": {"on_each_member's_sign": {"agree": 16, "disagree": 0, "too_close_to_tell": 1}, "on_each_pair's_order": {"agree": 128, "disagree": 1, "too_close_to_tell": 7}, "mean_difference": 0.08, "mean_absolute_difference_as_percent_of_the_mean_size": 10.3, "mean_absolute_difference_in_changes_between_members_as_percent_of_their_mean_size": 7.7}}}]}